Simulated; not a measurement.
{"material": "Fm-3m LaSb(100) on P4₂/mnm MnF₂(110)", "family": "metals on semiconductors and insulators", "design": {"substrate": "MnF2", "film": "LaSb", "fit": 1}, "method": "One abrupt interface between two stoichiometric slabs in vacuum, at 0 K, with the film strained to the substrate. Indices are on the axes of each space group's standard setting. Each crystal was relaxed beforehand in r²SCAN+rVV10 in VASP. The learned potential PET-MAD ranked its faces and endings, and with D3 chose the arrangement, and but for magnetic metals and some other magnets set the film's thinning and inner displacements and each slab's far face, which DFT holds as they are. r²SCAN+rVV10 in our DFT code (PAW, 480 eV, dipole correction) relaxed up to 6 Å on each side of the interface, and the same atoms of each slab alone, for up to three pairs of endings. The values are those of the pair with the highest work of separation less the cost of its two cuts, which is the potential's less what the bare slabs gain in DFT. Band edges are those of the unstrained bulk crystals in HSE06, plus any spin–orbit shift from r²SCAN in VASP, lined up by the atoms' potentials in each slab's middle, and followed to the interface along any field there.", "check_against_measurements": {"summary": "The barriers were compared with published measurements on 249 pairs, whatever face was measured and with a pair's two barriers related by its measured gap, and were 0.45 eV off for electrons and 0.53 for holes (root mean square), with the largest misses on wide gaps. Their differences between two substrates under one metal beat predicting none, though for electrons only narrowly without the gaps of over 5 eV, but those between two metals on one substrate didn't: they were 0.44 eV off against 0.38, though 70% of those measured at 0.2 eV or more had the right sign. The works were compared with those of 62 pairs, mostly from liquid drops on ceramics or glass and then raised by 28% (the median by which the solid metals' calculated surface energies exceed their liquids' measured surface tensions), and were 0.76 J/m² too high on average, most of all on nitrides, SiC and diamond, and their differences were worse than predicting none (1.04 against 0.54 J/m²). The dipole is unchecked. Where two metals' barriers were calculated to differ by 0.65 eV or more, the measured difference was typically a third of that, so a ranking of metals is the calculation's, and may not hold in real contacts. The 25 electron barriers that were calculated at 0.6 eV or less, with 1.5 eV or more for holes, were 0.5 eV too low on average. About a fifth of the library was added after this comparison: most of its magnets, ordered alloys and semimetals, every crystal of over 24 atoms, and those with Pr, Nd or a noble gas. Eleven electron barriers with those metals, seven of them Cr's, were then 0.77 eV off, or 0.43 without Cr on BN, which was 2.2 eV too low. Three more were stopped unfinished.", "properties": {"electron barrier": {"bar": "missed, with an error in a change of substrate of 0.63 eV, against a bar of 0.40 and 1.31 for predicting no change", "least_change_taken_as_resolved": "0.65 eV"}, "hole barrier": {"bar": "missed, with an error in a change of substrate of 0.80 eV, against a bar of 0.40 and 1.71 for predicting no change", "least_change_taken_as_resolved": "0.8 eV"}}, "failed": {"a barrier's change between two metals on one substrate": "an error of 0.44 eV, against a bar of 0.40 and 0.38 for predicting no change", "work of separation": "an error in a change of 1.04 J/m², against a bar of 0.45 and 0.54 for predicting no change"}}, "known_limit": "Against measurements of liquid metals on crystals with a gap, this method's works of separation did worse than predicting no change. They are those of ideal, clean faces, and can be many times the measured ones, above all on diamond, SiC and nitrides.", "warnings": ["HSE06 can miss a magnet's gap by over 1 eV. It makes those of iron(III)'s and chromium(III)'s oxides too wide, and those of manganese(II)'s compounds too narrow.", "Nothing tests how far the two crystals would react in time, or whether this interface could be grown. Other faces, endings or oxygen contents can give very different values."], "caution": "Some of these results are doubtful; see the notes after them.", "substrate": {"formula": "MnF2", "space_group": "P4_2/mnm", "lattice_lengths_A": [4.835, 4.835, 3.29], "face": "(110)", "cells_in_the_ending": 1, "outer_planes_before_relaxing": "F, Mn₂F₂ at 1.3 Å, F at 2.7 Å", "on_the_relaxed_bare_face": "each element's outermost atom lies at a depth of 0.0 Å for F and 1.2 Å for Mn", "space_group_note": "The group is that without the spins. The cell was relaxed in a magnetic order of lower symmetry.", "hse06_gap_eV": 4.82, "r2scan_rvv10_gap_without_spin_orbit_coupling_eV": 2.88, "spin_orbit_coupling_included": false, "bare_ionisation_energy_eV": 7.57, "bare_electron_affinity_eV": 2.75}, "film": {"formula": "LaSb", "space_group": "Fm-3m", "lattice_lengths_A": [6.539, 6.539, 6.539], "face": "(100)", "cells_in_the_ending": 1, "outer_planes_before_relaxing": "LaSb, LaSb at 3.3 Å", "on_the_relaxed_bare_face": "each element's outermost atom lies at a depth of 0.0 Å for Sb and 0.1 Å for La", "note": "The lattice lengths are the unstrained crystal's, and the bare levels the strained film's.", "bare_work_function_eV": 3.96}, "fit": "2 cells of LaSb(100) on 2 of MnF₂(110), with [010] along [001], in 45.0 Å² and 88 atoms; the film is strained by +4.6% and +0.6% in the plane and −0.4% along its normal", "values": {"electron_barrier_eV": 1.86, "hole_barrier_eV": 2.96, "work_of_separation_J_per_m2": 0.82, "shortest_distance_across_A": 2.38, "interface_dipole_eV": -0.65}, "standard_errors": {"electron_barrier_eV": 0.15, "hole_barrier_eV": 0.15, "interface_dipole_eV": 0.15}, "definitions": {"electron_barrier_eV": "The substrate's conduction edge less the Fermi level.", "hole_barrier_eV": "The Fermi level less the substrate's valence edge.", "work_of_separation_J_per_m2": "The energy to part the interface into two relaxed slabs, with the film still strained.", "shortest_distance_across_A": "The shortest distance between an atom of the substrate and one of the film.", "interface_dipole_eV": "How far joining raises the film's levels against the substrate's, from where a common vacuum level puts them.", "standard_errors": "Rough allowances for tied endings, a field in a slab, charge in r²SCAN's bands or a semimetal's gap on the k-mesh. They aren't statistical, and leave out the method's own error."}, "search": ["the learned potential PET-MAD, with D3's dispersion, relaxed 32 placings, and has a work of separation of 0.95 J/m² for this one", "MnF₂ ends, before relaxing and in one cell of its face, in F, Mn₂F₂ at 1.3 Å, F at 2.7 Å", "LaSb ends, before relaxing and in one cell of its face, in LaSb, LaSb at 3.3 Å", "the potential has no spin, and was given Zn in place of Mn", "in the search, magnetic MnF₂ kept its bulk's structure throughout"], "other_endings": [], "bonding": "shortest distance across 2.38 Å (La–F, the film's atom first); contacts within 1.17 times their covalent radii and 0.7 Å of both atoms' shortest: La–F 4.4 per nm² at 2.38 Å", "magnetism": ["bulk MnF₂ is antiferromagnetic, with 4.6 µB on Mn, which came lowest from 7 collinear starts in VASP's r²SCAN before it was relaxed, by 15 meV for each magnetic atom; longer and non-collinear orders weren't tried, and the real crystal's may differ", "in our DFT code's spheres, which differ from VASP's, its magnetic atoms nearest the interface have 4.2 µB on Mn, against 4.1 µB on Mn at the bare face; inside the slab they have 4.2 µB on Mn", "MnF₂'s cells are counted as magnetic ones, and its slab's moments needn't cancel", "with spins started as in the bulk, the joined cell has 0.0 µB, and its parts 0.0"], "moments_of_the_structures_atoms_bohr_magnetons": [-0.08, 4.18, -4.19, 0.03, 0.03, -0.02, -0.02, 4.2, -4.2, 0.03, 0.03, -0.03, -0.03, 4.2, -4.2, 0.03, 0.03, -0.03, -0.03, 4.2, -4.2, 0.03, 0.03, -0.03, -0.03, 4.19, -4.2, 0.03, 0.03, -0.02, -0.03, 4.16, -4.22, 0.03, 0.03, -0.05, -0.08, 4.18, -4.19, 0.03, 0.03, -0.02, -0.02, 4.2, -4.2, 0.03, 0.03, -0.03, -0.03, 4.2, -4.2, 0.03, 0.03, -0.03, -0.03, 4.2, -4.2, 0.03, 0.03, -0.03, -0.03, 4.19, -4.2, 0.03, 0.03, -0.03, -0.03, 4.16, -4.22, 0.03, 0.03, -0.05, 0.0, 0.0, 0.0, -0.0, 0.0, 0.0, 0.0, 0.0, 0.0, 0.0, 0.0, -0.0, 0.0, 0.0, 0.0, 0.0], "structure": {"cell_A": [[6.579, 0.0, 0.0], [0.0, 6.838, 0.0], [0.0, 0.0, 44.8]], "symbols": "F Mn Mn F F F F Mn Mn F F F F Mn Mn F F F F Mn Mn F F F F Mn Mn F F F F Mn Mn F F F F Mn Mn F F F F Mn Mn F F F F Mn Mn F F F F Mn Mn F F F F Mn Mn F F F F Mn Mn F F F La Sb La Sb La Sb La Sb La Sb La Sb La Sb La Sb", "substrate_atoms": 72, "positions_from_the_learned_potential_A": [[0.0, 0.0, 6.69], [0.0, 3.42, 8.03], [1.64, 0.0, 8.03], [1.64, 2.08, 8.03], [1.64, 4.76, 8.03], [0.0, 0.0, 9.37], [0.0, 3.42, 10.1], [0.0, 0.0, 11.45], [1.64, 3.42, 11.45], [1.64, 5.5, 11.45], [1.64, 1.34, 11.45], [0.0, 3.42, 12.79], [0.0, 0.0, 13.52], [0.0, 3.42, 14.86], [1.64, 0.0, 14.86], [1.64, 2.08, 14.86], [1.64, 4.76, 14.86], [0.0, 0.0, 16.21], [0.0, 3.42, 16.94], [0.0, 0.0, 18.28], [1.64, 3.42, 18.28], [1.64, 5.5, 18.28], [1.64, 1.34, 18.28], [0.0, 3.42, 19.62], [0.0, 0.0, 20.36], [0.0, 3.42, 21.7], [1.64, 0.0, 21.7], [1.64, 2.08, 21.7], [1.64, 4.76, 21.7], [0.0, 0.0, 23.04], [0.0, 3.42, 23.78], [0.0, 0.0, 25.12], [1.64, 3.42, 25.12], [1.64, 5.5, 25.12], [1.64, 1.34, 25.12], [0.0, 3.42, 26.46], [3.29, 0.0, 6.69], [3.29, 3.42, 8.03], [4.93, 0.0, 8.03], [4.93, 2.08, 8.03], [4.93, 4.76, 8.03], [3.29, 0.0, 9.37], [3.29, 3.42, 10.1], [3.29, 0.0, 11.45], [4.93, 3.42, 11.45], [4.93, 5.5, 11.45], [4.93, 1.34, 11.45], [3.29, 3.42, 12.79], [3.29, 0.0, 13.52], [3.29, 3.42, 14.86], [4.93, 0.0, 14.86], [4.93, 2.08, 14.86], [4.93, 4.76, 14.86], [3.29, 0.0, 16.21], [3.29, 3.42, 16.94], [3.29, 0.0, 18.28], [4.93, 3.42, 18.28], [4.93, 5.5, 18.28], [4.93, 1.34, 18.28], [3.29, 3.42, 19.62], [3.29, 0.0, 20.36], [3.29, 3.42, 21.7], [4.93, 0.0, 21.7], [4.93, 2.08, 21.7], [4.93, 4.76, 21.7], [3.29, 0.0, 23.04], [3.29, 3.42, 23.78], [3.29, 0.0, 25.12], [4.93, 3.42, 25.12], [4.93, 5.5, 25.12], [4.93, 1.34, 25.12], [3.29, 3.42, 26.46], [6.58, 1.71, 37.94], [6.58, 5.13, 38.11], [6.58, 5.13, 34.86], [6.57, 1.71, 34.81], [0.01, 1.69, 31.55], [6.58, 5.07, 31.62], [0.0, 5.0, 28.39], [0.0, 1.31, 28.43], [3.29, 5.13, 37.94], [3.29, 1.71, 38.11], [3.29, 1.71, 34.86], [3.28, 5.13, 34.81], [3.3, 5.17, 31.55], [3.29, 1.8, 31.62], [3.29, 1.86, 28.41], [3.29, 5.54, 28.42]], "relaxed_positions_A": [[0.0, 0.0, 6.69], [0.0, 3.42, 8.03], [1.64, 0.0, 8.03], [1.64, 2.08, 8.03], [1.64, 4.76, 8.03], [0.0, 0.0, 9.37], [0.0, 3.42, 10.1], [0.0, 0.0, 11.45], [1.64, 3.42, 11.45], [1.64, 5.5, 11.45], [1.64, 1.34, 11.45], [0.0, 3.42, 12.79], [0.0, 0.0, 13.52], [0.0, 3.42, 14.86], [1.64, 0.0, 14.86], [1.64, 2.08, 14.86], [1.64, 4.76, 14.86], [0.0, 0.0, 16.21], [0.0, 3.42, 16.94], [0.0, 0.0, 18.28], [1.64, 3.42, 18.28], [1.64, 5.5, 18.28], [1.64, 1.34, 18.28], [0.0, 3.42, 19.62], [0.0, 0.0, 20.36], [-0.0, 3.38, 21.69], [1.64, 0.0, 21.72], [1.68, 2.08, 21.71], [1.61, 4.76, 21.71], [0.0, 0.08, 23.05], [-0.0, 3.26, 23.78], [0.0, 0.14, 25.14], [1.64, 3.42, 25.09], [1.58, 5.54, 24.98], [1.71, 1.3, 24.98], [0.0, 3.99, 26.31], [3.29, 0.0, 6.69], [3.29, 3.42, 8.03], [4.93, 0.0, 8.03], [4.93, 2.08, 8.03], [4.93, 4.76, 8.03], [3.29, 0.0, 9.37], [3.29, 3.42, 10.1], [3.29, 0.0, 11.45], [4.93, 3.42, 11.45], [4.93, 5.5, 11.45], [4.93, 1.34, 11.45], [3.29, 3.42, 12.79], [3.29, 0.0, 13.52], [3.29, 3.42, 14.86], [4.93, 0.0, 14.86], [4.93, 2.08, 14.86], [4.93, 4.76, 14.86], [3.29, 0.0, 16.21], [3.29, 3.42, 16.94], [3.29, 0.0, 18.28], [4.93, 3.42, 18.28], [4.93, 5.5, 18.28], [4.93, 1.34, 18.28], [3.29, 3.42, 19.62], [3.29, 0.0, 20.36], [3.29, 3.46, 21.69], [4.93, 0.0, 21.72], [4.9, 2.08, 21.71], [4.97, 4.76, 21.71], [3.29, -0.07, 23.05], [3.29, 3.58, 23.78], [3.29, -0.13, 25.14], [4.93, 3.42, 25.09], [5.0, 5.54, 24.98], [4.87, 1.3, 24.98], [3.29, 2.86, 26.31], [6.58, 1.72, 37.95], [6.58, 5.14, 38.12], [6.58, 5.14, 34.87], [6.58, 1.72, 34.82], [0.0, 1.7, 31.56], [6.58, 5.09, 31.63], [0.0, 5.08, 28.43], [0.0, 1.47, 28.29], [3.29, 5.14, 37.95], [3.29, 1.72, 38.12], [3.29, 1.72, 34.87], [3.29, 5.13, 34.82], [3.29, 5.15, 31.56], [3.29, 1.76, 31.63], [3.29, 1.77, 28.43], [3.29, 5.38, 28.29]], "largest_force_eV_per_A": 0.039}, "notes_on_the_results": {"warnings": ["LaSb has few states at its Fermi level, which its faces, strain or doping can therefore move, and it's calculated without spin–orbit coupling. On this k-mesh its slab shows a gap of 0.29 eV, within which that level is unsure, and the standard errors allow half of it."]}, "run_times": ["structure search with the learned potential PET-MAD and D3 (88 atoms): 93 s on 16 vCPUs (AMD EPYC).", "r²SCAN+rVV10 potentials and edges of a bulk crystal in our DFT code (6 atoms): 6 s on 16 vCPUs (AMD EPYC).", "HSE06 band edges of a bulk crystal in our DFT code (6 atoms): 20 s on 16 vCPUs (Intel Xeon).", "r²SCAN+rVV10 relaxation of a slab in our DFT code, 3 runs (16 to 88 atoms): 43 to 1,525 s each on 16 vCPUs (AMD EPYC, Intel Xeon).", "r²SCAN+rVV10 single point of a slab in our DFT code, 2 runs (72 to 88 atoms): 223 to 304 s each on 60 vCPUs (AMD EPYC, Intel Xeon).", "r²SCAN+rVV10 single point of a slab in our DFT code (16 atoms): 60 s on 16 vCPUs (Intel Xeon)."]}